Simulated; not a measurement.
{"formula": "Ba3Ga2Te6", "space_group": "C2/c", "property": "band gap", "method": {"name": "HSE06, without phonons or spin–orbit coupling, but for the values that name the coupling", "program": "dft", "known_error": "In our tests on 150 semiconductors to which it gave 1 to 4 eV, HSE06 missed the measured gap by 0.3 eV on average, and was up to about 1 eV too narrow in ionic ones."}, "notes": ["The change that spin–orbit coupling makes to the gap is from HSE06 made self-consistent with it.", "HSE06's band edges weren't searched for again with the coupling, so its gap with that may really be narrower.", "In our tests on 16 gaps under 4 eV, HSE06 with the coupling was 0.2 eV narrower than measured on average, and it can be 1 eV narrower in an ionic crystal."], "caution": "The crystal's structure or ground state is in some doubt; see the notes after the results.", "values": {"band_gap_eV": 1.86, "gap_type": "direct", "valence_top_at": "Γ", "conduction_bottom_at": "Γ", "least_direct_gap_eV": 1.86, "band_gap_with_spin_orbit_eV": 1.67, "least_direct_gap_with_spin_orbit_eV": 1.67}, "structure": {"cell": {"a": 10.099, "b": 15.789, "c": 10.092, "beta": 90.97}, "sites": [["Ba", "4e", 0, 0.0381, 0.25], ["Ba", "8f", 0.0861, 0.3575, 0.0148], ["Ga", "8f", 0.1837, 0.1581, 0.5633], ["Te", "8f", 0.0705, 0.137, 0.9544], ["Te", "8f", 0.1757, 0.4603, 0.3265], ["Te", "8f", 0.22, 0.3072, 0.6776]], "relaxed_in": "r²SCAN+rVV10", "starting_structure": "a guess, made by putting other elements into another crystal's structure, and relaxing or resizing it with learned potentials"}, "ground_state": {"method": "r²SCAN+rVV10", "program": "dft", "energy_above_hull_meV_per_atom": 37, "band_gap_eV": 1.44, "band_gap_with_spin_orbit_eV": 1.29, "magnetic_order": "none"}, "notes_on_the_results": {"notes": ["The remaining notes are on the crystal's structure and ground state.", "The ground state's band edges weren't searched for again with spin–orbit coupling, so its gap with that may be too wide."]}, "run_times": {"this_property": ["HSE06 single point with band energies (22 atoms, 12 k-points, bands at 3 k-points): 33 s on 32 vCPUs (Intel Xeon).", "HSE06 single point (22 atoms, 8 k-points): 15 s on 32 vCPUs (AMD EPYC).", "HSE06+SOC single point (22 atoms, 8 k-points): 87 s on 32 vCPUs (AMD EPYC).", "Together these used 72 vCPU-minutes."]}}